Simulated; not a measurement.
{"formula": "BaCa2Ge3O9", "space_group": "P-1", "property": "Bader charges", "method": {"name": "r²SCAN, with Bader's analysis of the density", "program": "our DFT code", "known_error": "In our tests on over 100 crystals, our DFT code's and VASP's mean charges of an element differed by 0.01 e in the median, and by about 0.3 e at most, in perchlorates, where our DFT code's match a calculation with all the electrons."}, "notes": ["A Bader charge is not an oxidation state: in a salt it's usually smaller, and in an alloy it also counts how the atoms share the space.", "Our own script averages the atoms' charges, and gives any maximum of the density on a bond between two like atoms of a non-metal or metalloid to those atoms.", "The remaining notes are on the crystal's structure and ground state.", "The gap in r²SCAN is typically 20 to 30% too narrow, by our tests."], "structure": {"cell": {"a": 6.88, "b": 6.931, "c": 9.813, "alpha": 87.72, "beta": 69.62, "gamma": 78.17}, "sites": [["Ba", "2i", 0.1725, 0.4528, 0.1478], ["Ca", "2i", 0.2175, 0.9437, 0.8264], ["Ca", "2i", 0.2884, 0.2105, 0.4818], ["Ge", "2i", 0.2163, 0.736, 0.4865], ["Ge", "2i", 0.2977, 0.944, 0.1855], ["Ge", "2i", 0.3759, 0.4141, 0.7723], ["O", "2i", 0.0018, 0.6535, 0.599], ["O", "2i", 0.1223, 0.865, 0.3514], ["O", "2i", 0.1533, 0.0242, 0.0751], ["O", "2i", 0.208, 0.6139, 0.8775], ["O", "2i", 0.2344, 0.2644, 0.7273], ["O", "2i", 0.3386, 0.8766, 0.5592], ["O", "2i", 0.4082, 0.5266, 0.3786], ["O", "2i", 0.4196, 0.1157, 0.2275], ["O", "2i", 0.4823, 0.714, 0.1142]], "relaxed_in": "r²SCAN", "starting_structure": "a guess, made by putting other elements into another crystal's structure, and relaxing or resizing it with learned potentials"}, "values": {"mean_charges_e": {"Ba": 1.65, "Ca": 1.64, "Ge": 2.41, "O": -1.35}, "mean_basin_volumes_Å3": {"Ba": 24.4, "Ca": 12.1, "Ge": 8.0, "O": 15.8}}, "ground_state": {"method": "r²SCAN", "program": "our DFT code", "energy_above_hull_meV_per_atom": 0, "magnetic_order": "none"}, "run_times": {"this_property": ["Our DFT code, r²SCAN single point with Bader charges (30 atoms, 112 k-points): 36 s on 16 vCPUs (AMD EPYC)."]}}